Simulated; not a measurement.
{"formula": "CsMnN2", "space_group": "Cmce", "property": "band gap", "method": {"name": "HSE06, without phonons or spin–orbit coupling", "program": "The DFT code, with its own PAW data", "known_error": "In our tests on 44 magnetic insulators of 3d metals, HSE06 missed the measured gap, mostly an edge of absorption, by 0.7 eV on average, and was usually too wide."}, "notes": ["HSE06 can hold up moments and open a false gap in a compound that is really a metal, as many with one d electron or a mixed valence are.", "The remaining notes are on the crystal's structure and ground state.", "r²SCAN can give a metal moments that are too large, or that the real one lacks, and can choose the wrong order."], "caution": "The crystal's structure or ground state is in some doubt; see the notes after the results.", "structure": {"cell": {"a": 5.787, "b": 13.011, "c": 8.056}, "sites": [["Cs", "8f", 0, 0.1638, 0.062], ["Mn", "8f", 0, 0.0363, 0.639], ["N", "8e", 0.25, 0.4343, 0.25], ["N", "8f", 0, 0.0913, 0.436]], "relaxed_in": "r²SCAN", "starting_structure": "a guess, made by putting other elements into another crystal's structure, and relaxing or resizing it with learned potentials"}, "values": {"band_gap_eV": 0.17, "gap_type": null, "least_direct_gap_eV": null}, "ground_state": {"method": "r²SCAN", "program": "dft", "energy_above_hull_meV_per_atom": 38, "band_gap_eV": 0.0, "magnetic_order": "antiferromagnetic"}, "notes_on_the_results": {"notes": ["The band edges were sought over the whole zone, but the least direct gap wasn't.", "HSE06's state is the lowest that the DFT code found in a search among other orbitals, spin states and valences, in the ground state's cell and magnetic order.", "It lies 0.3 meV per atom below the state that HSE06 reaches without a search, which over the whole zone has no gap, or one under 0.05 eV.", "So the result hangs on a very small difference in energy.", "Its electrons have less symmetry than the structure, which wasn't relaxed in that state.", "A distortion would probably widen the gap.", "The search can miss a lower state, and doesn't try orders of the charges or orbitals that need a larger cell.", "The gap is from a k-mesh of 48 points, and is 21% wider on one of 144.", "The remaining notes are on the crystal's structure and ground state.", "Without a U, r²SCAN may turn an insulating nitride with moments into a metal: in our tests HSE06 opened a gap of over 0.3 eV in 12 of 40 such metals."]}, "run_times": {"this_property": ["HSE06 single point (16 atoms, 48 k-points, spin-polarised): 46 s on 16 vCPUs (Intel Xeon).", "HSE06 search for a lower state of the electrons (16 atoms, 48 k-points, spin-polarised): 12 min on 16 vCPUs (Intel Xeon).", "HSE06 single point with a search for the band edges (16 atoms, 48 k-points, spin-polarised): 68 s on 16 vCPUs (Intel Xeon).", "HSE06 single point with a search for the band edges, on a denser k-mesh (16 atoms, 144 k-points, spin-polarised): 4.7 min on 16 vCPUs (Intel Xeon).", "HSE06 single point, repeated for the band edges of the state without a search (16 atoms, 48 k-points, spin-polarised): 60 s on 16 vCPUs (Intel Xeon).", "HSE06 single point for the band edges of the state without a search (16 atoms, 48 k-points, spin-polarised): 90 s on 16 vCPUs (Intel Xeon).", "Together these used 5.8 vCPU-hours."]}}